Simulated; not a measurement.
{"formula": "ZrCu7Ga5", "space_group": "Imm2", "property": "plasma frequency and Fermi velocity", "method": {"name": "r²SCAN", "program": "The DFT code and BoltzTraP2 26.3.1", "known_error": "In our tests on 28 metals, its plasma frequencies missed the measured ones by 13% in the median and were mostly too high, most of all in the magnets Fe and FeSn, at 1.7 and 2.6 times the measured."}, "notes": ["BoltzTraP2 interpolated the bands from 1408 irreducible k-points. The sums over the Fermi surface are at 300 K, without spin–orbit coupling. The plasma frequency is Drude's, unscreened. All electrons are taken to have one mean free path λ, which isn't calculated. Correlations that make electrons heavier are left out."], "values": {"plasma_frequency_eV": 4.74, "rms_fermi_velocity_1e5_m_per_s": 6.73, "resistivity_times_mean_free_path_1e-16_ohm_m2": 15.4, "lowest_plasma_frequency_eV": 4.35, "highest_plasma_frequency_eV": 5.35, "resistivity_times_mean_free_path_along_best_axis_1e-16_ohm_m2": 12.1, "resistivity_times_mean_free_path_along_worst_axis_1e-16_ohm_m2": 18.7}, "structure": {"cell": {"a": 4.987, "b": 8.363, "c": 8.48}, "sites": [["Zr", "2a", 0, 0, 0], ["Cu", "2b", 0, 0.5, 0.299], ["Cu", "4d", 0, 0.2724, 0.5017], ["Cu", "8e", 0.2487, 0.2528, 0.7556], ["Ga", "2a", 0, 0, 0.3519], ["Ga", "2a", 0, 0, 0.6643], ["Ga", "2b", 0, 0.5, 0.6869], ["Ga", "4d", 0, 0.3442, 0.0103]], "relaxed_in": "r²SCAN", "starting_structure": "a guess, made by putting other elements into another crystal's structure, and relaxing or resizing it with learned potentials"}, "ground_state": {"method": "r²SCAN", "program": "dft", "energy_above_hull_meV_per_atom": 8, "magnetic_order": "none"}, "notes_on_the_results": {"notes": ["The plasma frequency is 5.35 eV along a, 4.48 along c and 4.35 along b, with a root mean square of 4.74. On their own k-mesh, these sums have 0.26 states per eV and atom at the Fermi level.", "The resistivity times λ is 12.1 × 10⁻¹⁶ Ω m² along a, 17.0 along c and 18.7 along b, with a harmonic mean of 15.4."]}, "run_times": {"this_property": ["r²SCAN single point with band energies, 8 runs (13 atoms, 256 k-points): from 16 s (bands at 89 k-points) to 70 s (bands at 704 k-points) on 16 vCPUs, summing to 5.8 min.", "BoltzTraP2, band interpolation and Boltzmann transport, 4 runs (13 atoms, 6 bands): from 5 s (89 irreducible k-points) to 16 s (1,408 irreducible k-points) on 4 vCPUs (AMD EPYC), summing to 34 s.", "Together these used 96 vCPU-minutes."]}}